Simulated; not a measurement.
{"formula": "RaHfSe3", "space_group": "C2/m", "property": "Bader charges", "method": {"name": "r²SCAN+rVV10, with Bader's analysis of the density", "program": "our DFT code", "known_error": "In our tests on over 100 crystals, our DFT code's and VASP's mean charges of an element differed by 0.01 e in the median, and by about 0.3 e at most, in perchlorates, where our DFT code's match a calculation with all the electrons."}, "notes": ["A Bader charge is not an oxidation state: in a salt it's usually smaller, and in an alloy it also counts how the atoms share the space.", "Our own script averages the atoms' charges, and gives any maximum of the density on a bond between two like atoms of a non-metal or metalloid to those atoms.", "The values leave out spin–orbit coupling.", "The remaining notes are on the crystal's structure and ground state.", "Nearly all the compounds of Ra from which the hull is built are copies of like elements' compounds, so a missing competing phase is likelier than usual.", "The ground state's two gaps alone don't show whether spin–orbit coupling has inverted the bands.", "With spin–orbit coupling a gap in r²SCAN+rVV10 is usually too narrow, unless the bands are inverted, so it needn't be nearer the real one than the gap without."], "caution": "The crystal's structure or ground state is in some doubt; see the notes after the results.", "values": {"mean_charges_e": {"Ra": 1.56, "Hf": 2.05, "Se": -1.21}, "mean_basin_volumes_Å3": {"Ra": 32.0, "Hf": 12.9, "Se": 33.5}}, "structure": {"cell": {"a": 12.56, "b": 7.247, "c": 6.441, "beta": 97.57}, "sites": [["Ra", "4i", 0.3362, 0, 0.2565], ["Hf", "2a", 0, 0, 0], ["Hf", "2c", 0, 0, 0.5], ["Se", "4i", 0.17, 0, 0.7936], ["Se", "8j", 0.0864, 0.2531, 0.2724]], "relaxed_in": "r²SCAN+rVV10", "starting_structure": "a guess, made by putting other elements into another crystal's structure, with its cell estimated from like compounds, by learned potentials and a fit to DFT's volumes"}, "ground_state": {"method": "r²SCAN+rVV10", "program": "our DFT code", "energy_above_hull_meV_per_atom": 0, "magnetic_order": "none"}, "notes_on_the_results": {"notes": ["The remaining notes are on the crystal's structure and ground state.", "The crystal's relaxation began in space group P-1 with 10 atoms in the primitive cell, and ended within 0.03 Å of the higher symmetry of space group C2/m.", "In r²SCAN+rVV10, a gap as narrow as this crystal's is often half the real one, or less."]}, "run_times": {"this_property": ["Our DFT code, r²SCAN+rVV10 single point with Bader charges (10 atoms, 140 k-points): 29 s on 16 vCPUs (Intel Xeon)."]}}